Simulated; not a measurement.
{"material": "P4₁2₁2 SiO₂(001) on Fm-3m LaP(100)", "family": "junctions of semiconductors and insulators", "design": {"substrate": "LaP", "film": "SiO2 P4_12_12", "fit": 1}, "method": "One abrupt interface between two stoichiometric slabs in vacuum, at 0 K, with the film strained to the substrate. Indices are on the axes of each space group's standard setting. Each crystal was relaxed beforehand in r²SCAN+rVV10 in VASP. The learned potential PET-MAD ranked its faces and endings, and with D3 chose the arrangement, and but for magnetic metals and some other magnets set the film's thinning and inner displacements and each slab's far face, which DFT holds as they are. r²SCAN+rVV10 in our DFT code (PAW, 480 eV, dipole correction) relaxed up to 6 Å on each side of the interface, and the same atoms of each slab alone, for up to three pairs of endings. The values are those of the pair with the highest work of separation less the cost of its two cuts, which is the potential's less what the bare slabs gain in DFT. That pair's bare film is then compared, by its shape, with a table, made once beforehand, of the substrates that this library's calculations relaxed for the same cut of its face. Here the most like of them lies clearly above the lowest in a cell that tiles this one, of those with no more paired anions. So the film is also started from that lowest slab, strained to fit, and relaxed and run in the same way as the search's. It ends 0.40 J/m² lower, so the work of separation, the film's bare levels and the dipole are that film's. The field that carries the film's band edges to the interface in the joined cell is still fitted with the search's own film. Band edges are those of the unstrained bulk crystals in HSE06, plus any spin–orbit shift, lined up by the atoms' potentials in each slab's middle, and followed to the interface along any field there. The spin–orbit shifts of LaP are HSE06's own, on that build. They're how far the whole zone's edges move, against the mean potential, when the coupling is turned on.", "check_against_measurements": {"summary": "The valence offsets were compared with published measurements on 103 pairs, whatever face was measured, and the conduction offsets on 40, many of them derived from measured gaps. They were 0.91 and 0.93 eV off (root mean square). Half of the valence offsets were within 0.38 eV, but 19 missed by over 1 eV, and the worst by 3.9 eV. Sorted afterwards, those with a face that is said to be made neutral by a partly filled plane, or with a warning of a field, did no better than predicting no change, and those with a gap of over 6 eV were about 1.2 eV off. The work and the dipole are unchecked. About a fifth of the library was added after this comparison: most of its magnets, ordered alloys and semimetals, every crystal of over 24 atoms, and those with Pr, Nd or a noble gas.", "properties": {"valence offset": {"bar": "missed, with a mean error in a change of 0.92 eV, against a bar of 0.35 and 1.76 for predicting no change", "least_change_taken_as_resolved": "0.95 eV"}, "conduction offset": {"bar": "missed, with a mean error in a change of 0.70 eV, against a bar of 0.35 and 1.42 for predicting no change", "least_change_taken_as_resolved": "0.95 eV"}}}, "known_limit": "Our DFT code often warns that a k-mesh, which is shifted off Γ, lacks the crystal's symmetry. For 107 bulk crystals with that warning, the HSE06 gaps were within 0.1 eV of VASP's. Its effect on the slabs is untested.", "warnings": ["Nothing tests how far the two crystals would react in time, or whether this interface could be grown. Other faces, endings or oxygen contents can give very different values."], "caution": "Some of these results are doubtful; see the notes after them.", "substrate": {"formula": "LaP", "space_group": "Fm-3m", "lattice_lengths_A": [6.05, 6.05, 6.05], "face": "(100)", "cells_in_the_ending": 1, "outer_planes_before_relaxing": "LaP, LaP at 3.0 Å", "on_the_relaxed_bare_face": "each element's outermost atom lies at a depth of 0.0 Å for P and 0.0 Å for La", "hse06_gap_eV": 0.07, "r2scan_rvv10_gap_without_spin_orbit_coupling_eV": 0.05, "spin_orbit_coupling_included": true, "bare_ionisation_energy_eV": 3.99, "bare_electron_affinity_eV": 3.92}, "film": {"formula": "SiO2", "space_group": "P4_12_12", "lattice_lengths_A": [4.954, 4.954, 6.855], "face": "(001)", "cells_in_the_ending": 1, "outer_planes_before_relaxing": "O, Si at 0.4 Å, O at 0.9 Å, O at 1.7 Å", "on_the_relaxed_bare_face": "each element's outermost atom lies at a depth of 0.0 Å for O and 1.4 Å for Si", "note": "The lattice lengths are the unstrained crystal's, and the bare levels the strained film's.", "hse06_gap_eV": 7.56, "r2scan_rvv10_gap_without_spin_orbit_coupling_eV": 6.27, "spin_orbit_coupling_included": false, "bare_ionisation_energy_eV": 11.0, "bare_electron_affinity_eV": 3.45}, "fit": "4 cells of SiO₂(001) on 5 of LaP(100), with [010] along [01-3], in 91.5 Å² and 212 atoms; the film is strained by −3.5% and −3.5% in the plane and +0.8% along its normal", "values": {"valence_offset_eV": -3.85, "conduction_offset_eV": 3.63, "work_of_separation_J_per_m2": 1.13, "shortest_distance_across_A": 2.16, "interface_dipole_eV": 3.15, "alignment": "straddling (type I), with the lower conduction edge in LaP and the higher valence edge in LaP"}, "standard_errors": {}, "definitions": {"valence_offset_eV": "The film's valence edge less the substrate's.", "conduction_offset_eV": "The film's conduction edge less the substrate's.", "work_of_separation_J_per_m2": "The energy to part the interface into two relaxed slabs, with the film still strained.", "shortest_distance_across_A": "The shortest distance between an atom of the substrate and one of the film.", "interface_dipole_eV": "How far joining raises the film's levels against the substrate's, from where a common vacuum level puts them."}, "search": ["the learned potential PET-MAD, with D3's dispersion, relaxed 32 placings of 2 pairs of endings, and has a work of separation of 1.56 J/m² for this one, against its own bare slabs", "LaP ends, before relaxing and in one cell of its face, in LaP, LaP at 3.0 Å", "SiO₂ ends, before relaxing and in one cell of its face, in O, Si at 0.4 Å, O at 0.9 Å, O at 1.7 Å", "SiO₂ is chiral, and the search may have laid it in either hand"], "other_endings": ["with SiO₂ ending in O, Si at 1.3 Å, O at 1.7 Å, O at 2.5 Å, the search's own cells rank 0.08 J/m² behind in the same DFT, and that pair was taken no further"], "bonding": "shortest distance across 2.16 Å (O–La, the film's atom first); contacts within 1.17 times their covalent radii and 0.7 Å of both atoms' shortest: O–La 5.5 per nm² at 2.16–2.75 Å, Si–P 3.3 per nm² at 2.24–2.35 Å", "structure": {"cell_A": [[4.278, 8.556, 0.0], [-8.556, 4.278, 0.0], [0.0, 0.0, 56.0]], "symbols": "La P La P La P La P La P La P La P La P La P La P La P La P La P La P La P La P La P La P La P La P La P La P La P La P La P La P La P La P La P La P La P La P La P La P La P La P La P La P La P La P O Si O O Si O O Si O O Si O O Si O O Si O O Si O O Si O O Si O O Si O O Si O O Si O O Si O O Si O O Si O O Si O O Si O O Si O O Si O O Si O O Si O O Si O O Si O O Si O O Si O O Si O O Si O O Si O O Si O O Si O O Si O O Si O O Si O O Si O O Si O O Si O O Si O O Si O O Si O O Si O O Si O O Si O O Si O O Si O", "substrate_atoms": 80, "positions_from_the_learned_potential_A": [[-2.14, 6.43, 7.53], [-4.28, 4.29, 7.48], [-4.28, 4.29, 10.47], [-2.14, 6.42, 10.44], [-2.14, 6.42, 13.45], [-4.28, 4.28, 13.45], [-4.28, 4.28, 16.48], [-2.14, 6.42, 16.48], [-2.14, 6.42, 19.5], [-4.28, 4.28, 19.5], [-4.28, 4.28, 22.53], [-2.14, 6.42, 22.53], [-2.1, 6.38, 25.54], [-4.27, 4.3, 25.56], [-4.52, 4.37, 28.83], [-2.03, 6.36, 28.56], [-2.14, 10.71, 7.53], [-4.28, 8.56, 7.48], [-4.28, 8.56, 10.47], [-2.14, 10.7, 10.44], [-2.14, 10.69, 13.45], [-4.28, 8.56, 13.45], [-4.28, 8.56, 16.48], [-2.14, 10.69, 16.48], [-2.14, 10.69, 19.5], [-4.28, 8.56, 19.5], [-4.28, 8.56, 22.53], [-2.14, 10.69, 22.53], [-2.11, 10.69, 25.48], [-4.26, 8.55, 25.48], [-4.18, 8.43, 28.45], [-2.21, 10.68, 28.33], [-6.41, 6.43, 7.53], [-0.0, 0.01, 7.48], [0.0, 0.01, 10.47], [-6.42, 6.42, 10.44], [-6.42, 6.42, 13.45], [0.0, 0.0, 13.45], [0.0, 0.0, 16.48], [-6.42, 6.42, 16.48], [-6.42, 6.42, 19.5], [0.0, 0.0, 19.5], [0.0, 0.0, 22.53], [-6.42, 6.42, 22.53], [-6.42, 6.41, 25.5], [4.21, 8.56, 25.4], [-4.33, 12.7, 28.31], [-6.38, 6.56, 28.32], [2.14, 6.43, 7.53], [-0.0, 4.29, 7.48], [0.0, 4.29, 10.47], [2.13, 6.42, 10.44], [2.14, 6.42, 13.45], [0.0, 4.28, 13.45], [0.0, 4.28, 16.48], [2.14, 6.42, 16.48], [2.14, 6.42, 19.5], [0.0, 4.28, 19.5], [0.0, 4.28, 22.53], [2.14, 6.42, 22.53], [2.13, 6.37, 25.49], [-0.02, 4.27, 25.68], [0.01, 4.11, 28.86], [2.29, 6.16, 28.96], [-2.14, 2.15, 7.53], [-0.0, 8.56, 7.48], [0.0, 8.56, 10.47], [-2.14, 2.14, 10.44], [-2.14, 2.14, 13.45], [0.0, 8.56, 13.45], [0.0, 8.56, 16.48], [-2.14, 2.14, 16.48], [-2.14, 2.14, 19.5], [0.0, 8.56, 19.5], [0.0, 8.56, 22.53], [-2.14, 2.14, 22.53], [-2.18, 2.17, 25.55], [0.05, 8.51, 25.5], [-0.08, 8.71, 28.56], [-2.33, 2.15, 28.71], [-0.09, 8.92, 48.52], [-3.46, 10.12, 47.76], [-5.71, 4.26, 47.62], [-2.31, 10.54, 46.71], [-5.67, 3.26, 46.35], [-4.19, 2.78, 45.96], [-6.25, 3.99, 45.02], [-3.26, 2.75, 44.64], [-0.66, 8.52, 44.24], [-4.02, 2.17, 43.34], [-0.63, 9.45, 42.92], [-2.11, 9.94, 42.51], [-0.04, 8.73, 41.61], [-3.04, 9.97, 41.2], [-5.67, 4.22, 40.78], [-2.32, 10.57, 39.88], [-5.71, 3.28, 39.47], [-4.23, 2.8, 39.06], [-6.3, 4.01, 38.16], [-3.29, 2.76, 37.74], [-0.67, 8.52, 37.33], [-4.02, 2.17, 36.43], [-0.63, 9.45, 36.02], [-2.17, 9.79, 35.65], [-0.01, 8.83, 34.68], [-3.02, 9.95, 34.3], [-5.18, 4.17, 33.76], [-2.08, 10.52, 33.13], [-5.38, 3.09, 32.56], [-4.11, 2.34, 31.9], [-6.21, 3.85, 31.38], [-2.84, 2.74, 30.92], [-0.44, 8.1, 30.64], [-2.23, 4.64, 48.52], [-5.59, 5.85, 47.76], [-3.57, 8.53, 47.62], [-4.45, 6.26, 46.71], [-3.54, 7.54, 46.35], [-2.05, 7.06, 45.96], [-4.11, 8.27, 45.02], [-1.12, 7.02, 44.64], [-2.79, 4.24, 44.24], [-1.88, 6.44, 43.34], [-2.77, 5.17, 42.92], [-4.25, 5.66, 42.51], [-2.18, 4.45, 41.61], [-5.18, 5.7, 41.2], [-3.53, 8.5, 40.78], [-4.46, 6.29, 39.88], [-3.57, 7.56, 39.47], [-2.09, 7.08, 39.06], [-4.16, 8.28, 38.16], [-1.15, 7.04, 37.74], [-2.81, 4.24, 37.33], [-1.88, 6.44, 36.43], [-2.77, 5.17, 36.02], [-4.18, 5.78, 35.48], [-2.15, 4.47, 34.69], [-5.17, 5.73, 34.2], [-3.61, 8.59, 33.66], [-4.83, 6.53, 32.83], [-3.85, 7.71, 32.33], [-2.54, 6.99, 31.76], [-4.43, 8.62, 31.05], [-1.36, 6.8, 30.67], [-3.08, 4.29, 30.63], [-4.37, 11.06, 48.52], [0.82, 7.99, 47.76], [-1.44, 2.12, 47.62], [1.97, 8.4, 46.71], [-1.4, 1.12, 46.35], [0.09, 0.64, 45.96], [-1.97, 1.86, 45.02], [-7.54, 4.89, 44.64], [-4.93, 10.66, 44.24], [-8.29, 4.3, 43.34], [3.65, 7.31, 42.92], [2.17, 7.8, 42.51], [-4.32, 10.87, 41.61], [1.23, 7.84, 41.2], [-1.39, 2.08, 40.78], [1.95, 8.43, 39.88], [-1.43, 1.14, 39.47], [0.05, 0.66, 39.06], [-2.02, 1.87, 38.16], [-7.57, 4.9, 37.74], [-4.95, 10.65, 37.33], [-8.29, 4.3, 36.43], [3.65, 7.31, 36.02], [2.13, 7.65, 35.52], [-4.26, 10.89, 34.7], [1.18, 7.86, 34.23], [-1.33, 2.02, 34.29], [2.0, 8.51, 32.99], [-1.22, 1.17, 32.94], [0.27, 0.55, 32.83], [-1.54, 2.18, 31.7], [-7.84, 4.06, 31.47], [-4.37, 11.19, 31.46], [-6.51, 6.78, 48.52], [-1.32, 3.71, 47.76], [0.7, 6.39, 47.62], [-0.17, 4.12, 46.71], [0.74, 5.4, 46.35], [2.23, 4.92, 45.96], [0.16, 6.13, 45.02], [-5.4, 9.16, 44.64], [-7.07, 6.38, 44.24], [-6.15, 8.58, 43.34], [1.51, 3.03, 42.92], [0.03, 3.52, 42.51], [-6.46, 6.59, 41.61], [-0.9, 3.56, 41.2], [0.75, 6.36, 40.78], [-0.18, 4.15, 39.88], [0.71, 5.42, 39.47], [2.19, 4.94, 39.06], [0.12, 6.14, 38.16], [-5.43, 9.18, 37.74], [-7.09, 6.38, 37.33], [-6.15, 8.58, 36.43], [1.51, 3.03, 36.02], [0.04, 3.63, 35.79], [-6.53, 6.44, 34.75], [-0.86, 3.55, 34.47], [0.42, 6.54, 33.67], [0.03, 4.01, 33.2], [0.52, 5.39, 32.55], [2.06, 5.35, 32.07], [-0.4, 5.53, 31.19], [-5.37, 10.03, 30.98], [0.29, 0.7, 30.26]], "relaxed_positions_A": [[-2.14, 6.43, 7.53], [-4.28, 4.29, 7.48], [-4.28, 4.29, 10.47], [-2.14, 6.42, 10.44], [-2.14, 6.42, 13.45], [-4.28, 4.28, 13.45], [-4.28, 4.28, 16.48], [-2.14, 6.42, 16.48], [-2.14, 6.42, 19.5], [-4.28, 4.28, 19.5], [-4.28, 4.28, 22.53], [-2.14, 6.42, 22.53], [-2.1, 6.37, 25.57], [-4.26, 4.29, 25.57], [-4.47, 4.37, 28.78], [-2.01, 6.36, 28.6], [-2.14, 10.71, 7.53], [-4.28, 8.56, 7.48], [-4.28, 8.56, 10.47], [-2.14, 10.7, 10.44], [-2.14, 10.69, 13.45], [-4.28, 8.56, 13.45], [-4.28, 8.56, 16.48], [-2.14, 10.69, 16.48], [-2.14, 10.69, 19.5], [-4.28, 8.56, 19.5], [-4.28, 8.56, 22.53], [-2.14, 10.69, 22.53], [-2.11, 10.69, 25.5], [-4.26, 8.55, 25.51], [-4.17, 8.44, 28.46], [-2.19, 10.67, 28.38], [-6.41, 6.43, 7.53], [-0.0, 0.01, 7.48], [0.0, 0.01, 10.47], [-6.42, 6.42, 10.44], [-6.42, 6.42, 13.45], [0.0, 0.0, 13.45], [0.0, 0.0, 16.48], [-6.42, 6.42, 16.48], [-6.42, 6.42, 19.5], [0.0, 0.0, 19.5], [0.0, 0.0, 22.53], [-6.42, 6.42, 22.53], [-6.43, 6.41, 25.54], [4.21, 8.55, 25.44], [-4.32, 12.71, 28.37], [-6.36, 6.55, 28.37], [2.14, 6.43, 7.53], [-0.0, 4.29, 7.48], [0.0, 4.29, 10.47], [2.13, 6.42, 10.44], [2.14, 6.42, 13.45], [0.0, 4.28, 13.45], [0.0, 4.28, 16.48], [2.14, 6.42, 16.48], [2.14, 6.42, 19.5], [0.0, 4.28, 19.5], [0.0, 4.28, 22.53], [2.14, 6.42, 22.53], [2.13, 6.36, 25.51], [-0.02, 4.27, 25.69], [0.0, 4.09, 28.95], [2.27, 6.17, 28.99], [-2.14, 2.15, 7.53], [-0.0, 8.56, 7.48], [0.0, 8.56, 10.47], [-2.14, 2.14, 10.44], [-2.14, 2.14, 13.45], [0.0, 8.56, 13.45], [0.0, 8.56, 16.48], [-2.14, 2.14, 16.48], [-2.14, 2.14, 19.5], [0.0, 8.56, 19.5], [0.0, 8.56, 22.53], [-2.14, 2.14, 22.53], [-2.17, 2.16, 25.58], [0.06, 8.5, 25.53], [-0.04, 8.66, 28.62], [-2.32, 2.13, 28.72], [-0.1, 8.94, 48.54], [-3.46, 10.15, 47.78], [-5.72, 4.28, 47.64], [-2.32, 10.56, 46.73], [-5.68, 3.28, 46.37], [-4.19, 2.8, 45.98], [-6.26, 4.02, 45.04], [-3.27, 2.77, 44.65], [-0.66, 8.54, 44.26], [-4.02, 2.19, 43.36], [-0.64, 9.47, 42.94], [-2.12, 9.96, 42.53], [-0.05, 8.75, 41.63], [-3.05, 10.0, 41.21], [-5.67, 4.24, 40.8], [-2.33, 10.59, 39.9], [-5.71, 3.3, 39.49], [-4.24, 2.82, 39.07], [-6.31, 4.03, 38.17], [-3.3, 2.78, 37.76], [-0.68, 8.54, 37.35], [-4.02, 2.19, 36.45], [-0.64, 9.47, 36.03], [-2.17, 9.83, 35.68], [-0.03, 8.84, 34.7], [-3.02, 9.98, 34.32], [-5.18, 4.18, 33.77], [-2.08, 10.54, 33.15], [-5.39, 3.11, 32.57], [-4.11, 2.37, 31.9], [-6.23, 3.88, 31.4], [-2.83, 2.74, 30.93], [-0.45, 8.08, 30.7], [-2.24, 4.66, 48.54], [-5.6, 5.87, 47.78], [-3.58, 8.55, 47.64], [-4.46, 6.28, 46.73], [-3.54, 7.56, 46.37], [-2.05, 7.08, 45.98], [-4.12, 8.29, 45.04], [-1.13, 7.05, 44.65], [-2.8, 4.26, 44.26], [-1.88, 6.46, 43.36], [-2.78, 5.19, 42.94], [-4.25, 5.68, 42.53], [-2.18, 4.47, 41.63], [-5.19, 5.72, 41.21], [-3.53, 8.52, 40.8], [-4.47, 6.31, 39.9], [-3.57, 7.58, 39.49], [-2.1, 7.1, 39.07], [-4.17, 8.3, 38.17], [-1.16, 7.06, 37.76], [-2.82, 4.26, 37.35], [-1.88, 6.46, 36.45], [-2.78, 5.19, 36.03], [-4.19, 5.79, 35.51], [-2.16, 4.49, 34.72], [-5.19, 5.74, 34.22], [-3.6, 8.6, 33.7], [-4.86, 6.57, 32.86], [-3.86, 7.73, 32.37], [-2.55, 6.99, 31.82], [-4.43, 8.65, 31.1], [-1.38, 6.79, 30.73], [-3.02, 4.29, 30.62], [-4.38, 11.08, 48.54], [0.82, 8.01, 47.78], [-1.44, 2.14, 47.64], [1.96, 8.42, 46.73], [-1.4, 1.14, 46.37], [0.08, 0.66, 45.98], [-1.98, 1.88, 45.04], [-7.55, 4.91, 44.65], [-4.94, 10.68, 44.26], [-8.3, 4.33, 43.36], [3.64, 7.33, 42.94], [2.16, 7.82, 42.53], [-4.32, 10.89, 41.63], [1.23, 7.86, 41.21], [-1.4, 2.1, 40.8], [1.95, 8.45, 39.9], [-1.43, 1.17, 39.49], [0.04, 0.68, 39.07], [-2.03, 1.89, 38.17], [-7.58, 4.92, 37.76], [-4.96, 10.67, 37.35], [-8.3, 4.33, 36.45], [3.64, 7.33, 36.03], [2.12, 7.67, 35.55], [-4.27, 10.91, 34.72], [1.17, 7.87, 34.25], [-1.35, 2.03, 34.34], [1.99, 8.52, 33.02], [-1.23, 1.18, 32.97], [0.27, 0.57, 32.88], [-1.55, 2.2, 31.76], [-7.85, 4.11, 31.5], [-4.38, 11.24, 31.46], [-6.52, 6.8, 48.54], [-1.32, 3.73, 47.78], [0.7, 6.42, 47.64], [-0.18, 4.14, 46.73], [0.74, 5.42, 46.37], [2.22, 4.94, 45.98], [0.16, 6.15, 45.04], [-5.41, 9.18, 44.65], [-7.08, 6.4, 44.26], [-6.16, 8.6, 43.36], [1.5, 3.05, 42.94], [0.02, 3.54, 42.53], [-6.46, 6.61, 41.63], [-0.91, 3.58, 41.21], [0.74, 6.38, 40.8], [-0.19, 4.17, 39.9], [0.7, 5.44, 39.49], [2.18, 4.96, 39.07], [0.11, 6.16, 38.17], [-5.44, 9.2, 37.76], [-7.1, 6.4, 37.35], [-6.16, 8.6, 36.45], [1.5, 3.05, 36.03], [0.02, 3.65, 35.83], [-6.55, 6.45, 34.77], [-0.87, 3.56, 34.5], [0.41, 6.54, 33.71], [0.05, 4.0, 33.25], [0.52, 5.4, 32.59], [2.06, 5.38, 32.1], [-0.42, 5.52, 31.25], [-5.38, 10.05, 31.0], [0.28, 0.78, 30.31]], "largest_force_eV_per_A": 0.071}, "notes_on_the_results": {"warnings": ["r²SCAN all but closes LaP's gap, so its edges are less sure.", "Alone, the slab of SiO₂ has states deep in its gap, as a face that isn't fully reconstructed does. Its bare levels, the dipole and the work may therefore be far from a real surface's, and so may the line-up where the crystals hardly bond.", "The joined cell has rearranged, moving an atom of O in SiO₂ by 1.8 Å, and another search could end elsewhere.", "Alone, the slab of SiO₂ has rearranged, moving an atom of O by 2.7 Å. Its bare levels are that slab's, and the work is measured against it.", "The joined cell is the search's own, and wasn't started again from the lower bare film, so it may not be the lowest. A lower one would have a higher work, and could have another line-up and dipole.", "The comparison with measurements had each search's own bare slabs and joined cell, so it doesn't test a work that is found this way.", "The comparison with measurements had no search of the whole zone, and took every spin–orbit shift from r²SCAN, so it doesn't test how the edges of LaP are found here."]}, "run_times": ["structure search with the learned potential PET-MAD and D3 (212 atoms): 937 s on 16 vCPUs (AMD EPYC).", "r²SCAN+rVV10 potentials and edges of a bulk crystal in our DFT code, 2 runs (2 to 12 atoms): 4 to 5 s each on 16 vCPUs (AMD EPYC).", "HSE06 band edges of a bulk crystal in our DFT code, 2 runs (2 to 12 atoms): 6 to 8 s each on 16 vCPUs (AMD EPYC).", "r²SCAN+rVV10 relaxation of a slab in our DFT code, 5 runs (80 to 212 atoms): 55 to 939 s each on 16 vCPUs (AMD EPYC, Intel Xeon).", "r²SCAN+rVV10 single point of a slab in our DFT code, 5 runs (80 to 212 atoms): 18 to 191 s each on 16 vCPUs (AMD EPYC, Intel Xeon).", "r²SCAN+rVV10 relaxation of the film that starts from the table's slab in our DFT code (132 atoms): 463 s on 16 vCPUs (Intel Xeon).", "r²SCAN+rVV10 single point of the film that starts from the table's slab in our DFT code (132 atoms): 47 s on 16 vCPUs (Intel Xeon).", "HSE06 band edges of LaP, at listed points and over the zone, in our DFT code (2 atoms): 10 s on 16 vCPUs (AMD EPYC).", "HSE06 band edges of LaP over the zone, without and with spin–orbit coupling, each started from r²SCAN, in our DFT code (2 atoms): 48 s on 16 vCPUs (Intel Xeon).", "HSE06 band edges of SiO₂, at listed points and over the zone, in our DFT code (12 atoms): 13 s on 16 vCPUs (AMD EPYC)."]}